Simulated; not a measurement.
{"title": "Ordered monolayers of R–Si(OH)₃ (R = benzyl) on α-quartz SiO₂(0001) with 9.7 geminal silanols per nm²", "method": "Plane-wave PAW DFT in VASP 6.6.1, at 0 K with no vibrations. rev-vdW-DF2 relaxed the structures, and r²SCAN+rVV10, optB88-vdW and BEEF-vdW are single points on those. The three vdW-DFs use VASP's recommended PAW datasets at 500 eV, and r²SCAN+rVV10 harder ones at 600 eV. The single points have real-space projectors, a dipole correction and on a metal a finer mesh of k-points than the relaxations. Smearing is Gaussian, of 0.15 eV on a metal and otherwise 0.03, and energies are extrapolated to none. At each density, rigid molecules with extended chains were packed from random starts, the learned potential PET-MAD-S with D3 relaxed and varied the best of those, and DFT relaxed the lowest few. The free molecule is the lowest of up to four conformers, with its chain extended.", "known_errors": "This kind of calculation missed our marks against measured monolayers, each of which was compared at its measured density, or else at the one with the lowest energy per molecule. For 33 layers the change of work function was off by 0.5 to 0.6 eV (69 to 87%, by the functional), mostly too negative, which is about as poor as guessing one value. Only 8 of those were measured from a clean face, and there rev-vdW-DF2 was off by 0.4 eV (56%). The tilts of 22 were off by 23° (109%), mostly too large. The thicknesses of 13 were off by 18%, and the densities of 18 by 19%, both mostly too small. The energies are unchecked. A second, harder search of 55 random layers found a packing over 0.1 eV lower for 3 of them, by up to 0.3 eV (16%). It moved their changes of work function, which depend strongly on the packing, by about 0.14 eV (12%) on average, and by up to 1.6 eV. Finer k-points moved 16 layers' energies by at most 0.02 eV (0.3% on average). The layer is a perfect crystal with at most three molecules in its cell, on a flat face. So small a cell can space the heads unevenly, which overstates a layer's crowding. A real layer has disordered chains, domains and pinholes, and may rebuild the face, as thiolates do on Cu, Ag and Au by binding adatoms. The search started from the stated form of the head, with acidic protons free to move, so another form may be lower. No barrier to forming the layer, or to its falling apart, was calculated. The energies leave out the entropy that a gas loses on binding, and any solvent, so they don't by themselves say which density forms. Its silanols aren't condensed with each other, as a real silane layer's partly are.", "face": {"name": "α-quartz SiO₂(0001) with 9.7 geminal silanols per nm²", "made": "The slab was cut from the bulk crystal, with five planes of Si. Its lowest layers are held at the bulk's places, and their cut bonds are capped with OH. Its top was annealed with the learned potential PET-MAD-S 1.6, and r²SCAN+rVV10 then chose among several forms. It keeps the lattice constants of r²SCAN+rVV10, and was relaxed again in each layer's own cell."}, "molecule": {"formula": "C₇H₁₀O₃Si", "smiles": "O[Si](O)(O)Cc1ccccc1", "R": "benzyl"}, "equation": "O–H* + R–Si(OH)₃ → O–Si(OH)₂R* + H₂O", "notation": "* marks what is on the face, and a negative energy is downhill from the clean face and the gas. A tilt is from the face's normal, and the thickness runs from the clean face's highest atom to each molecule's highest, both other than H, and is averaged over the cell's molecules. The change of work function is that of the vacuum level over the face, against that under the slab. It leaves out band bending.", "layers": [{"molecules_per_nm²": 4.87, "area_per_molecule_Å²": 20.5, "molecules_in_the_cell": 2, "k_points": "2×4", "energy_of_the_equation_per_molecule_eV": {"rev-vdW-DF2": -0.69, "r²SCAN+rVV10": -0.79, "optB88-vdW": -0.99, "BEEF-vdW": -0.22}, "energy_per_area_in_rev-vdW-DF2_eV_per_nm²": -3.4, "change_of_work_function_eV": {"rev-vdW-DF2": -0.39, "r²SCAN+rVV10": -0.36, "optB88-vdW": -0.39, "BEEF-vdW": -0.4}, "tilt_of_each_tail_degrees": [21, 23], "thickness_Å": 7.2, "each_molecule's_bonds_to_the_face_Å": ["Si–O 1.68", "Si–O 1.67"], "packings_relaxed_with_the_potential": 80, "DFT's_other_packings_above_it_eV_per_molecule": [0.11, 0.2], "notes_on_the_results": {"doubts": ["One of the face's O has moved by 0.9 Å under the layer, and the values include that change of the face."]}}, {"molecules_per_nm²": 3.25, "area_per_molecule_Å²": 30.8, "molecules_in_the_cell": 2, "k_points": "2×2", "energy_of_the_equation_per_molecule_eV": {"rev-vdW-DF2": -0.71, "r²SCAN+rVV10": -0.79, "optB88-vdW": -0.96, "BEEF-vdW": -0.44}, "energy_per_area_in_rev-vdW-DF2_eV_per_nm²": -2.3, "change_of_work_function_eV": {"rev-vdW-DF2": -0.62, "r²SCAN+rVV10": -0.6, "optB88-vdW": -0.63, "BEEF-vdW": -0.62}, "tilt_of_each_tail_degrees": [48, 33], "thickness_Å": 6.5, "each_molecule's_bonds_to_the_face_Å": ["Si–O 1.63", "Si–O 1.69"], "packings_relaxed_with_the_potential": 80, "DFT's_other_packings_above_it_eV_per_molecule": [0.07, 0.12]}], "between_the_densities": {"molecules_per_nm²_with_the_lowest_energy_per_molecule": {"rev-vdW-DF2": 3.25, "r²SCAN+rVV10": 4.87, "optB88-vdW": 4.87, "BEEF-vdW": 3.25}, "one_density_is_within_0.05_eV_of_the_lowest_in_every_method": true, "energy_of_each_added_molecule_eV": {"from 3.25 to 4.87 per nm²": {"rev-vdW-DF2": -0.6, "r²SCAN+rVV10": -0.8, "optB88-vdW": -1.0, "BEEF-vdW": 0.2}}, "note": "An added molecule's energy is a small difference between two layers, which magnifies their errors several times."}, "structure_of_one_layer": {"molecules_per_nm²": 4.87, "cell_Å": [[-8.279, -1.593, 0.0], [0.92, -4.78, 0.0], [0.0, 0.0, 36.0]], "atoms_Å": ["Si 0.43 -2.22 2.10 held", "O -6.88 -2.67 2.70 held", "O 0.05 -3.24 3.29 held", "Si -1.21 -4.04 3.89 held", "O -5.31 -3.88 4.48", "O -1.94 -3.21 5.10", "Si -5.64 -4.90 5.71", "O -7.12 -4.65 6.34", "O -4.57 -4.66 6.91", "Si -7.85 -3.86 7.56", "O -6.89 -2.71 8.21", "O -4.56 -1.60 8.75", "Si -1.13 -4.21 9.33", "O -7.06 -4.74 1.00 held", "H -7.36 -5.67 1.01 held", "O -0.74 -1.32 1.44 held", "H -1.64 -1.59 1.19 held", "O -6.42 -1.62 10.61", "O -5.09 -3.85 9.91", "H -5.57 -4.70 10.08", "Si -3.25 -5.40 2.10 held", "O -2.28 -4.27 2.70 held", "O -4.55 -1.65 3.29 held", "Si -5.81 -2.45 3.89 held", "O -1.62 -0.67 4.51", "O -6.50 -1.63 5.12", "Si -1.96 -1.71 5.72", "O -3.43 -1.40 6.35", "O -0.87 -1.55 6.92", "Si -3.25 -5.36 7.55", "O -2.30 -4.20 8.19", "O 0.12 -3.34 8.76", "Si -5.78 -2.47 9.37", "O -3.38 -1.56 1.00 held", "H -3.68 -2.48 1.01 held", "O -4.42 -4.51 1.44 held", "H -5.32 -4.77 1.19 held", "O -1.63 -3.60 10.77", "O -1.54 -0.98 9.63", "H -2.22 -1.47 10.16", "Si -7.22 -1.59 12.09", "O -7.71 -0.05 12.24", "O -8.42 -2.72 11.97", "C -6.11 -1.97 13.52", "C -6.72 -2.02 14.91", "C -7.42 -3.15 15.35", "C -7.86 -3.24 16.67", "C -7.61 -2.21 17.57", "C -6.92 -1.07 17.14", "C -6.48 -0.98 15.81", "H -8.53 0.45 12.03", "H -8.91 -2.71 11.10", "H -5.35 -1.16 13.51", "H -5.59 -2.92 13.31", "H -7.57 -3.99 14.67", "H -8.40 -4.14 16.99", "H -7.95 -2.28 18.61", "H -6.71 -0.25 17.83", "H -5.92 -0.10 15.49", "Si -2.33 -4.27 12.13", "O -3.85 -3.64 12.25", "O -2.34 -5.86 11.74", "C -1.41 -3.71 13.64", "C -2.07 -3.80 15.00", "C -1.51 -4.64 15.98", "C -2.00 -4.66 17.28", "C -3.07 -3.84 17.64", "C -3.65 -3.01 16.67", "C -3.15 -2.99 15.37", "H -4.39 -3.74 11.42", "H -2.69 -6.66 12.20", "H -1.18 -2.65 13.43", "H -0.45 -4.24 13.67", "H -0.66 -5.27 15.72", "H -1.54 -5.32 18.02", "H -3.46 -3.84 18.66", "H -4.49 -2.36 16.93", "H -3.59 -2.31 14.64"]}, "run_times": ["rev-vdW-DF2 relaxation of a molecule in VASP, with the learned potential PET-MAD-S choosing the steps, 3 runs (21 atoms): 445 to 643 s each on 32 vCPUs (AMD EPYC, Intel Xeon).", "single points of a molecule in VASP, in rev-vdW-DF2, optB88-vdW, BEEF-vdW (21 atoms): 309 s on 32 vCPUs (AMD EPYC).", "single points of a molecule in VASP, in r²SCAN+rVV10 (21 atoms): 281 s on 32 vCPUs (AMD EPYC).", "rev-vdW-DF2 relaxation of a molecule in VASP, with the learned potential PET-MAD-S choosing the steps (3 atoms): 206 s on 8 vCPUs (AMD EPYC).", "single points of a molecule in VASP, in rev-vdW-DF2, optB88-vdW, BEEF-vdW (3 atoms): 410 s on 8 vCPUs (AMD EPYC).", "single points of a molecule in VASP, in r²SCAN+rVV10 (3 atoms): 295 s on 8 vCPUs (AMD EPYC).", "search over packings with the learned potential PET-MAD-S and D3, 2 runs (78 to 99 atoms): 560 to 700 s each on 32 vCPUs (AMD EPYC, Intel Xeon).", "rev-vdW-DF2 relaxation in VASP, with the learned potential PET-MAD-S choosing the steps, 9 runs (63 to 99 atoms): 423 to 1,265 s each on 32 vCPUs (AMD EPYC, Intel Xeon).", "rev-vdW-DF2 relaxation in VASP, with the learned potential PET-MAD-S choosing the steps, 2 runs (42 atoms): 476 to 940 s each on 16 vCPUs (AMD EPYC).", "single points in VASP, in rev-vdW-DF2, optB88-vdW, BEEF-vdW, 3 runs (63 to 99 atoms): 444 to 657 s each on 32 vCPUs (AMD EPYC).", "single points in VASP, in r²SCAN+rVV10, 4 runs (42 to 99 atoms): 414 to 528 s each on 32 vCPUs (AMD EPYC, Intel Xeon).", "single points in VASP, in rev-vdW-DF2, with spin, 2 runs (78 to 99 atoms): 424 to 445 s each on 32 vCPUs (AMD EPYC).", "single points in VASP, in rev-vdW-DF2, optB88-vdW, BEEF-vdW (42 atoms): 645 s on 16 vCPUs (AMD EPYC)."]}